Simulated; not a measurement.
{"formula": "BaCaAs", "space_group": "I4/mmm", "property": "orbital make-up of the electronic states", "method": {"name": "r²SCAN+rVV10, with Löwdin's projections of the states", "program": "our DFT code", "known_error": "In our tests on 61 crystals, our DFT code and VASP agreed within 0.05 eV on a centre and 1 point on a share nine times in ten, but another choice of orbitals often changes a share by 10 to 60% of itself, and typically moves a centre by 0.1 eV, or by 0.3 for an early metal's d and 0.7 for a metal's p."}, "notes": ["Our DFT code projects the states on free atoms' orbitals, made orthogonal by Löwdin's method, and our own script averages over energy, so counts and shares are approximate.", "A shell's centre is the mean energy of the middle 80% of its filled states, over all its element's atoms, and its marks are the means around their 10% and 90% points. Its count includes its share of the bonds, so a formally empty shell has one too.", "Energies are from the Fermi level, and states are counted down to −17 eV. A shell may have gaps between its marks, so its centre is a mean and needn't be a level. Weight in a distant band can pull a mark far out, and the centre too.", "Densities of states are of both spins, and are converged to about 5%, except beside narrow peaks and in dips. Those at the Fermi level are averaged over about 0.1 eV, so beside a steep edge they take in its tail.", "The rest of the states lies in shells that aren't named, such as most elements' outer s, or in no orbital, as between the atoms. Most metals' empty p shells aren't projected on, so their neighbours' counts and shares take in part of that weight.", "The empty d shells of Ba and Ca are projected on for the shares, and not for the counts.", "The d shells of Ba and Ca are wide enough to take in part of the neighbours' states, so their weight at the Fermi level can be too high.", "These states are calculated without spin–orbit coupling, which would split Ba 5p."], "values": {"filled_shells": {"Ba 5p": {"electrons_per_atom": 6.0, "centre_eV": -14.43, "lower_mark_eV": -14.7, "upper_mark_eV": -14.2}, "As 4s": {"electrons_per_atom": 1.8, "centre_eV": -10.41, "lower_mark_eV": -10.7, "upper_mark_eV": -9.8}, "As 4p": {"electrons_per_atom": 5.0, "centre_eV": -2.43, "lower_mark_eV": -3.3, "upper_mark_eV": -1.8}}, "states_at_the_fermi_level_per_eV_per_atom": 0.23, "mean_states_per_eV_per_atom_in_ranges_from_the_fermi_level": {"−1.5 to 0 eV": 0.22, "−0.3 to 0 eV": 0.23, "0 to 0.3 eV": 0.22, "0 to 1.5 eV": 0.7}, "shares_at_the_fermi_level_percent": {"Ba 5d": 54, "Ca 3d": 12, "As 4p": 7, "As 4s": 1, "the rest": 26}, "states_at_the_fermi_level_per_eV_per_atom_of_its_element": {"Ba 5d": 0.37, "Ca 3d": 0.081, "As 4s": 0.004, "As 4p": 0.046}}, "structure": {"cell": {"a": 4.742, "c": 17.099}, "sites": [["Ba", "4e", 0, 0, 0.1775], ["Ca", "4c", 0, 0.5, 0], ["As", "4e", 0, 0, 0.3772]], "relaxed_in": "r²SCAN+rVV10", "starting_structure": "a guess, made by putting other elements into another crystal's structure, and relaxing or resizing it with learned potentials"}, "ground_state": {"method": "r²SCAN+rVV10", "program": "our DFT code", "energy_above_hull_meV_per_atom": 2, "magnetic_order": "none"}, "notes_on_the_results": {"notes": ["Within 1.5 eV of the Fermi level the density of states, per eV and atom and averaged over about 0.1 eV, is highest (1.33) at +1.25 eV. Within 1.5 eV of the Fermi level it is lowest (0.021) at −1.40 eV."]}, "run_times": {"this_property": ["Our DFT code, r²SCAN+rVV10 single point with density of states, 2 runs (6 atoms, 8×8×8 k-mesh, 15×15×15 k-mesh for the density of states): 20 s each on 16 vCPUs (AMD EPYC).", "Of these, the runs added for the analysis of the shells (methods run: r²SCAN+rVV10) used 5.3 vCPU-minutes.", "Of these, the runs added for the analysis of the Fermi level (methods run: r²SCAN+rVV10) used 5.3 vCPU-minutes.", "A calculation may also rest on runs that weren't added for it."]}}